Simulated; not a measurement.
{"formula": "CaTi4(AsO4)6", "space_group": "R-3", "property": "band gap", "method": {"name": "HSE06, without phonons or spin–orbit coupling, but for the values that name the coupling", "program": "dft"}, "notes": ["HSE06's band edges were sought on its k-mesh, at points where the ground state's bands lie at or near their edges, and where its own levels pointed to a narrower gap. So a place that symmetry doesn't fix is usually taken from those bands, and is only rough.", "Coordinates of k are in the reciprocal axes of the conventional cell."], "structure": {"cell": {"a": 8.62, "c": 22.641}, "sites": [["Ca", "3a", 0, 0, 0], ["Ti", "6c", 0, 0, 0.1452], ["Ti", "6c", 0, 0, 0.3578], ["As", "18f", 0.0049, 0.2836, 0.7474], ["O", "18f", -0.0027, 0.185, 0.8125], ["O", "18f", 0.0214, 0.1827, 0.0841], ["O", "18f", 0.0854, 0.2163, 0.4025], ["O", "18f", 0.09, 0.2122, 0.6943]], "relaxed_in": "r²SCAN", "starting_structure": "a guess, made by putting other elements into another crystal's structure, and relaxing or resizing it with learned potentials"}, "values": {"band_gap_eV": 4.86, "gap_type": "indirect, but nearly direct", "valence_top_at": "zone-boundary point k = (0.5, 0, 0.5)", "conduction_bottom_at": "near k = (0.29, 0.35, 0.75)", "least_direct_gap_eV": 4.87, "least_direct_gap_at": "near k = (0.69, −0.33, 0.12)", "band_gap_with_spin_orbit_eV": 4.86}, "ground_state": {"method": "r²SCAN", "program": "dft", "energy_above_hull_meV_per_atom": 0, "band_gap_eV": 3.54, "magnetic_order": "none"}, "notes_on_the_results": {"notes": ["At their nearest, the two edges' k-points lie 0.27 Å⁻¹ apart.", "Spin–orbit coupling doesn't change the gap in r²SCAN on this structure, and so is taken not to change HSE06's."], "on_the_method": {"known_error": "In our tests on 35 oxides of early transition metals to which it gave over 4 eV, HSE06's gap was always wider than the measured one, mostly an edge of absorption, by 1.0 eV on average."}}, "run_times": {"this_property": ["HSE06 single point with band energies (35 atoms, 16 k-points, bands at 6 k-points): 63 s on 16 vCPUs (AMD EPYC).", "r²SCAN+SOC single point with band energies (35 atoms, 25 k-points, with a search for the band edges over many further k-points): 38 s on 16 vCPUs (AMD EPYC).", "Together these used 27 vCPU-minutes.", "Of these, the runs added for a study of the band edges with spin–orbit coupling (methods run: r²SCAN+SOC) used 10 vCPU-minutes.", "A calculation may also rest on runs that weren't added for it."]}}